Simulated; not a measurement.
{"material": "P6₃/mmc MnTe(0001) on P6₃/mmc Sc₂O₂S(0001)", "family": "junctions of semiconductors and insulators", "design": {"substrate": "Sc2O2S", "film": "MnTe", "fit": 1}, "method": "One abrupt interface between two stoichiometric slabs in vacuum, at 0 K, with the film strained to the substrate. Indices are on the axes of each space group's standard setting. Each crystal was relaxed beforehand in r²SCAN+rVV10 in VASP. The learned potential PET-MAD ranked its faces and endings, and with D3 chose the arrangement, and but for magnetic metals and some other magnets set the film's thinning and inner displacements and each slab's far face, which DFT holds as they are. r²SCAN+rVV10 in our DFT code (PAW, 480 eV, dipole correction) relaxed up to 6 Å on each side of the interface, and the same atoms of each slab alone, for up to three pairs of endings. The values are those of the pair with the highest work of separation less the cost of its two cuts, which is the potential's less what the bare slabs gain in DFT. Band edges are those of the unstrained bulk crystals in HSE06, plus any spin–orbit shift from r²SCAN in VASP, lined up by the atoms' potentials in each slab's middle, and followed to the interface along any field there.", "check_against_measurements": {"summary": "The valence offsets were compared with published measurements on 103 pairs, whatever face was measured, and the conduction offsets on 40, many of them derived from measured gaps. They were 0.91 and 0.93 eV off (root mean square). Half of the valence offsets were within 0.38 eV, but 19 missed by over 1 eV, and the worst by 3.9 eV. Sorted afterwards, those with a face that is said to be made neutral by a partly filled plane, or with a warning of a field, did no better than predicting no change, and those with a gap of over 6 eV were about 1.2 eV off. The work and the dipole are unchecked. About a fifth of the library was added after this comparison: most of its magnets, ordered alloys and semimetals, every crystal of over 24 atoms, and those with Pr, Nd or a noble gas.", "properties": {"valence offset": {"bar": "missed, with a mean error in a change of 0.92 eV, against a bar of 0.35 and 1.76 for predicting no change", "least_change_taken_as_resolved": "0.95 eV"}, "conduction offset": {"bar": "missed, with a mean error in a change of 0.70 eV, against a bar of 0.35 and 1.42 for predicting no change", "least_change_taken_as_resolved": "0.95 eV"}}}, "warnings": ["HSE06 can miss a magnet's gap by over 1 eV. It makes those of iron(III)'s and chromium(III)'s oxides too wide, and those of manganese(II)'s compounds too narrow.", "Nothing tests how far the two crystals would react in time, or whether this interface could be grown. Other faces, endings or oxygen contents can give very different values."], "caution": "Some of these results are doubtful; see the notes after them.", "substrate": {"formula": "Sc2O2S", "space_group": "P6_3/mmc", "lattice_lengths_A": [3.527, 3.527, 12.538], "face": "(0001)", "cells_in_the_ending": 1, "outer_planes_before_relaxing": "O, Sc at 0.5 Å, S at 2.3 Å", "on_the_relaxed_bare_face": "each element's outermost atom lies at a depth of 0.0 Å for O, 0.6 Å for Sc and 2.4 Å for S", "hse06_gap_eV": 3.24, "r2scan_rvv10_gap_without_spin_orbit_coupling_eV": 2.39, "spin_orbit_coupling_included": false, "bare_ionisation_energy_eV": 6.01, "bare_electron_affinity_eV": 2.77}, "film": {"formula": "MnTe", "space_group": "P6_3/mmc", "lattice_lengths_A": [4.113, 4.113, 6.571], "face": "(0001)", "cells_in_the_ending": 2, "outer_planes_before_relaxing": "Te, Mn₂ at 1.6 Å", "on_the_relaxed_bare_face": "each element's outermost atom lies at a depth of 0.0 Å for Te and 1.5 Å for Mn", "space_group_note": "The group is that without the spins. The cell was relaxed in a magnetic order of lower symmetry.", "note": "The lattice lengths are the unstrained crystal's, and the bare levels the strained film's.", "hse06_gap_eV": 1.07, "r2scan_rvv10_gap_without_spin_orbit_coupling_eV": 0.75, "spin_orbit_coupling_included": true, "bare_ionisation_energy_eV": 5.46, "bare_electron_affinity_eV": 4.4}, "fit": "6 cells of MnTe(0001) on 8 of Sc₂O₂S(0001), with [01-10] along [11-20], in 86.2 Å² and 204 atoms; the film is strained by −1.0% and −1.0% in the plane and +0.8% along its normal", "values": {"valence_offset_eV": 0.36, "conduction_offset_eV": -1.82, "work_of_separation_J_per_m2": 0.2, "shortest_distance_across_A": 3.29, "interface_dipole_eV": -0.19, "alignment": "straddling (type I), with the lower conduction edge in MnTe and the higher valence edge in MnTe"}, "standard_errors": {}, "definitions": {"valence_offset_eV": "The film's valence edge less the substrate's.", "conduction_offset_eV": "The film's conduction edge less the substrate's.", "work_of_separation_J_per_m2": "The energy to part the interface into two relaxed slabs, with the film still strained.", "shortest_distance_across_A": "The shortest distance between an atom of the substrate and one of the film.", "interface_dipole_eV": "How far joining raises the film's levels against the substrate's, from where a common vacuum level puts them."}, "search": ["the learned potential PET-MAD, with D3's dispersion, relaxed 32 placings, and has a work of separation of 0.20 J/m² for this one", "Sc₂O₂S ends, before relaxing and in one cell of its face, in O, Sc at 0.5 Å, S at 2.3 Å", "MnTe(0001) is made neutral by a partly filled outer plane, and ends, before relaxing and in 2 cells of its face, in Te, Mn₂ at 1.6 Å", "the potential has no spin, and was given Mg in place of Mn"], "other_endings": [], "bonding": "shortest distance across 3.29 Å (Te–O, the film's atom first); contacts within 1.17 times their covalent radii and 0.7 Å of both atoms' shortest: none", "magnetism": ["bulk MnTe is antiferromagnetic, with 4.3 µB on Mn, which came lowest from 6 collinear starts in VASP's r²SCAN before it was relaxed, by 33 meV for each magnetic atom; longer and non-collinear orders weren't tried, and the real crystal's may differ", "in our DFT code's spheres, which differ from VASP's, its magnetic atoms nearest the interface have 4.3 to 4.4 µB on Mn, against 4.3 to 4.4 µB on Mn at the bare face; inside the slab they have 4.3 to 4.4 µB on Mn", "MnTe's cells are counted as magnetic ones, and its slab's moments needn't cancel", "MnTe's spin–orbit shifts are for one arbitrary direction of its spins", "with spins started as in the bulk, the joined cell has 30.0 µB, and its parts 30.0"], "moments_of_the_structures_atoms_bohr_magnetons": [0.0, -0.0, 0.0, -0.0, -0.0, -0.0, -0.0, 0.0, 0.0, 0.0, 0.0, 0.0, 0.0, 0.0, 0.0, -0.0, 0.0, 0.0, -0.0, -0.0, -0.0, -0.0, 0.0, 0.0, 0.0, 0.0, 0.0, 0.0, 0.0, 0.0, 0.0, -0.0, 0.0, -0.0, -0.0, -0.0, -0.0, 0.0, 0.0, 0.0, 0.0, 0.0, 0.0, 0.0, 0.0, 0.0, -0.0, 0.0, -0.0, -0.0, -0.0, -0.0, 0.0, 0.0, 0.0, 0.0, 0.0, 0.0, 0.0, 0.0, 0.0, -0.0, 0.0, -0.0, -0.0, -0.0, -0.0, 0.0, 0.0, 0.0, 0.0, 0.0, 0.0, 0.0, 0.0, 0.0, -0.0, 0.0, -0.0, -0.0, -0.0, -0.0, 0.0, 0.0, 0.0, 0.0, 0.0, 0.0, 0.0, 0.0, 0.0, -0.0, 0.0, -0.0, -0.0, -0.0, -0.0, 0.0, 0.0, 0.0, 0.0, 0.0, 0.0, 0.0, -0.0, 0.0, -0.0, 0.0, -0.0, -0.0, -0.0, -0.0, 0.0, 0.0, 0.0, 0.0, 0.0, 0.0, 0.0, 0.0, 0.02, 4.36, 4.45, -0.02, 0.03, -4.33, -4.4, 0.01, 0.0, 4.34, 4.35, -0.0, 0.0, -4.33, -4.33, -0.0, 0.0, 4.34, 4.33, 0.0, -0.0, -4.35, -4.27, -0.02, 0.03, 4.4, 4.29, 0.03, 0.02, 4.36, 4.44, -0.02, 0.03, -4.33, -4.4, 0.01, 0.0, 4.34, 4.35, -0.0, 0.0, -4.33, -4.33, -0.0, 0.0, 4.34, 4.33, 0.0, -0.0, -4.36, -4.27, -0.02, 0.03, 4.41, 4.3, 0.02, 0.02, 4.36, 4.44, -0.02, 0.03, -4.33, -4.4, 0.01, 0.0, 4.34, 4.35, -0.0, 0.0, -4.33, -4.33, -0.0, 0.0, 4.34, 4.33, 0.0, -0.0, -4.35, -4.26, -0.01, 0.03, 4.39, 4.31, 0.01], "structure": {"cell_A": [[7.055, 0.0, 0.0], [0.0, 12.219, 0.0], [0.0, 0.0, 57.6]], "symbols": "O Sc S Sc O O Sc S Sc O O Sc S Sc O O Sc S Sc O O Sc S Sc O O Sc S Sc O O Sc S Sc O O Sc S Sc O O Sc S Sc O O Sc S Sc O O Sc S Sc O O Sc S Sc O O Sc S Sc O O Sc S Sc O O Sc S Sc O O Sc S Sc O O Sc S Sc O O Sc S Sc O O Sc S Sc O O Sc S Sc O O Sc S Sc O O Sc S Sc O O Sc S Sc O O Sc S Sc O Te Mn Mn Te Te Mn Mn Te Te Mn Mn Te Te Mn Mn Te Te Mn Mn Te Te Mn Mn Te Te Mn Mn Te Te Mn Mn Te Te Mn Mn Te Te Mn Mn Te Te Mn Mn Te Te Mn Mn Te Te Mn Mn Te Te Mn Mn Te Te Mn Mn Te Te Mn Mn Te Te Mn Mn Te Te Mn Mn Te Te Mn Mn Te Te Mn Mn Te Te Mn Mn Te", "substrate_atoms": 120, "positions_from_the_learned_potential_A": [[7.05, 2.04, 6.8], [1.76, 1.02, 7.37], [7.05, 12.22, 9.16], [1.76, 1.02, 10.94], [7.05, 2.04, 11.46], [1.76, 1.02, 13.09], [-0.0, 2.04, 13.61], [0.0, 0.0, 15.41], [-0.0, 2.04, 17.2], [1.76, 1.02, 17.72], [7.05, 2.04, 19.35], [1.76, 1.02, 19.86], [7.05, 12.21, 21.65], [1.77, 1.01, 23.39], [0.04, 2.04, 23.95], [3.52, 2.04, 6.8], [5.29, 1.02, 7.37], [3.52, 12.22, 9.16], [5.29, 1.02, 10.94], [3.52, 2.04, 11.46], [5.29, 1.02, 13.09], [3.53, 2.04, 13.61], [3.53, 0.0, 15.41], [3.53, 2.04, 17.2], [5.29, 1.02, 17.72], [3.53, 2.04, 19.35], [5.29, 1.02, 19.87], [3.52, 12.22, 21.64], [5.29, 1.04, 23.45], [3.51, 2.04, 23.99], [1.76, 5.09, 6.8], [3.52, 4.07, 7.37], [1.76, 3.05, 9.16], [3.52, 4.07, 10.94], [1.76, 5.09, 11.46], [3.53, 4.07, 13.09], [1.76, 5.09, 13.61], [1.76, 3.05, 15.41], [1.76, 5.09, 17.2], [3.53, 4.07, 17.72], [1.76, 5.1, 19.35], [3.53, 4.08, 19.86], [1.77, 3.06, 21.63], [3.52, 4.07, 23.41], [1.76, 5.09, 24.02], [7.05, 8.15, 6.8], [1.76, 7.13, 7.37], [7.05, 6.11, 9.16], [1.76, 7.13, 10.94], [7.05, 8.15, 11.46], [1.76, 7.13, 13.09], [-0.0, 8.15, 13.61], [-0.0, 6.11, 15.41], [-0.0, 8.15, 17.2], [1.76, 7.13, 17.72], [7.05, 8.15, 19.35], [1.76, 7.13, 19.87], [7.05, 6.11, 21.66], [1.77, 7.13, 23.43], [0.02, 8.15, 24.01], [5.29, 5.09, 6.8], [7.05, 4.07, 7.37], [5.29, 3.05, 9.16], [7.05, 4.07, 10.94], [5.29, 5.09, 11.46], [7.05, 4.07, 13.09], [5.29, 5.09, 13.61], [5.29, 3.05, 15.41], [5.29, 5.09, 17.2], [7.05, 4.07, 17.72], [5.29, 5.09, 19.35], [7.05, 4.08, 19.86], [5.29, 3.05, 21.64], [0.01, 4.07, 23.42], [5.28, 5.05, 23.96], [3.52, 8.15, 6.8], [5.29, 7.13, 7.37], [3.52, 6.11, 9.16], [5.29, 7.13, 10.94], [3.52, 8.15, 11.46], [5.29, 7.13, 13.09], [3.53, 8.15, 13.61], [3.53, 6.11, 15.41], [3.53, 8.15, 17.2], [5.29, 7.13, 17.72], [3.53, 8.15, 19.35], [5.29, 7.13, 19.88], [3.53, 6.11, 21.66], [5.29, 7.12, 23.5], [3.52, 8.15, 24.03], [1.76, 11.2, 6.8], [3.52, 10.18, 7.37], [1.76, 9.16, 9.16], [3.52, 10.18, 10.94], [1.76, 11.2, 11.46], [3.53, 10.18, 13.09], [1.76, 11.2, 13.61], [1.76, 9.16, 15.41], [1.76, 11.2, 17.2], [3.53, 10.18, 17.72], [1.76, 11.2, 19.35], [3.53, 10.18, 19.87], [1.76, 9.17, 21.67], [3.52, 10.19, 23.43], [1.76, 11.21, 24.02], [5.29, 11.2, 6.8], [7.05, 10.18, 7.37], [5.29, 9.16, 9.16], [7.05, 10.18, 10.94], [5.29, 11.2, 11.46], [7.05, 10.18, 13.09], [5.29, 11.2, 13.61], [5.29, 9.16, 15.41], [5.29, 11.2, 17.2], [7.05, 10.18, 17.72], [5.29, 11.2, 19.35], [7.05, 10.18, 19.87], [5.29, 9.16, 21.68], [7.04, 10.19, 23.48], [5.26, 11.24, 23.96], [5.43, 0.2, 50.8], [0.16, 0.19, 48.8], [4.39, 2.23, 49.24], [2.73, 4.26, 47.58], [6.28, 2.23, 47.06], [0.51, 0.19, 45.5], [3.82, 2.23, 45.62], [1.58, 2.23, 43.82], [5.1, 0.19, 43.82], [0.4, 0.19, 42.16], [3.93, 2.23, 42.16], [2.75, 4.26, 40.51], [6.28, 2.23, 40.51], [0.4, 0.19, 38.85], [3.93, 2.23, 38.85], [1.58, 2.23, 37.2], [5.1, 0.19, 37.2], [0.4, 0.19, 35.54], [3.93, 2.23, 35.54], [2.75, 4.26, 33.89], [6.28, 2.23, 33.89], [0.5, 0.18, 32.08], [3.84, 2.23, 32.22], [1.53, 2.24, 30.08], [5.1, 0.2, 30.63], [7.0, 0.26, 28.45], [4.08, 2.22, 28.94], [5.78, 2.22, 26.87], [5.43, 4.27, 50.8], [0.16, 4.26, 48.8], [4.39, 6.31, 49.24], [2.73, 8.33, 47.58], [6.28, 6.3, 47.06], [0.51, 4.26, 45.5], [3.82, 6.3, 45.62], [1.58, 6.3, 43.82], [5.1, 4.26, 43.82], [0.4, 4.26, 42.16], [3.93, 6.3, 42.16], [2.75, 8.34, 40.51], [6.28, 6.3, 40.51], [0.4, 4.26, 38.85], [3.93, 6.3, 38.85], [1.58, 6.3, 37.2], [5.1, 4.26, 37.2], [0.4, 4.26, 35.54], [3.93, 6.3, 35.54], [2.75, 8.34, 33.89], [6.28, 6.3, 33.89], [0.48, 4.28, 32.1], [3.83, 6.3, 32.21], [1.59, 6.28, 30.12], [5.09, 4.26, 30.62], [6.94, 4.24, 28.4], [4.15, 6.31, 28.93], [5.94, 6.36, 26.93], [5.43, 8.34, 50.8], [0.16, 8.33, 48.8], [4.39, 10.38, 49.24], [2.73, 0.19, 47.58], [6.28, 10.37, 47.06], [0.51, 8.33, 45.5], [3.82, 10.38, 45.62], [1.58, 10.37, 43.82], [5.1, 8.34, 43.82], [0.4, 8.34, 42.16], [3.93, 10.37, 42.16], [2.75, 0.19, 40.51], [6.28, 10.37, 40.51], [0.4, 8.34, 38.85], [3.93, 10.37, 38.85], [1.58, 10.37, 37.2], [5.1, 8.34, 37.2], [0.4, 8.34, 35.54], [3.93, 10.37, 35.54], [2.75, 0.19, 33.89], [6.28, 10.37, 33.89], [0.52, 8.35, 32.09], [3.83, 10.37, 32.2], [1.63, 10.38, 30.16], [5.11, 8.34, 30.65], [0.03, 8.31, 28.56], [4.21, 10.36, 28.92], [6.1, 10.34, 26.98]], "relaxed_positions_A": [[7.05, 2.04, 6.8], [1.76, 1.02, 7.37], [7.05, 12.22, 9.16], [1.76, 1.02, 10.94], [7.05, 2.04, 11.46], [1.76, 1.02, 13.09], [0.0, 2.04, 13.61], [0.0, 0.0, 15.41], [0.0, 2.04, 17.2], [1.76, 1.02, 17.72], [7.05, 2.04, 19.34], [1.76, 1.02, 19.86], [7.05, 12.21, 21.65], [1.77, 1.02, 23.42], [0.03, 2.04, 23.97], [3.52, 2.04, 6.8], [5.29, 1.02, 7.37], [3.52, 12.22, 9.16], [5.29, 1.02, 10.94], [3.52, 2.04, 11.46], [5.29, 1.02, 13.09], [3.53, 2.04, 13.61], [3.53, 0.0, 15.41], [3.53, 2.04, 17.2], [5.29, 1.02, 17.72], [3.53, 2.04, 19.34], [5.29, 1.02, 19.86], [3.52, 12.22, 21.65], [5.29, 1.03, 23.44], [3.51, 2.04, 24.0], [1.76, 5.09, 6.8], [3.52, 4.07, 7.37], [1.76, 3.05, 9.16], [3.52, 4.07, 10.94], [1.76, 5.09, 11.46], [3.53, 4.07, 13.09], [1.76, 5.09, 13.61], [1.76, 3.05, 15.41], [1.76, 5.09, 17.2], [3.53, 4.07, 17.72], [1.76, 5.1, 19.35], [3.53, 4.07, 19.86], [1.77, 3.06, 21.64], [3.52, 4.07, 23.43], [1.76, 5.09, 24.03], [7.05, 8.15, 6.8], [1.76, 7.13, 7.37], [7.05, 6.11, 9.16], [1.76, 7.13, 10.94], [7.05, 8.15, 11.46], [1.76, 7.13, 13.09], [0.0, 8.15, 13.61], [0.0, 6.11, 15.41], [0.0, 8.15, 17.2], [1.76, 7.13, 17.72], [7.05, 8.15, 19.35], [1.76, 7.13, 19.87], [7.05, 6.11, 21.66], [1.77, 7.13, 23.44], [0.01, 8.15, 24.02], [5.29, 5.09, 6.8], [7.05, 4.07, 7.37], [5.29, 3.05, 9.16], [7.05, 4.07, 10.94], [5.29, 5.09, 11.46], [7.05, 4.07, 13.09], [5.29, 5.09, 13.61], [5.29, 3.05, 15.41], [5.29, 5.09, 17.2], [7.05, 4.07, 17.72], [5.29, 5.09, 19.35], [7.05, 4.07, 19.86], [5.29, 3.05, 21.65], [0.0, 4.07, 23.43], [5.28, 5.06, 23.98], [3.52, 8.15, 6.8], [5.29, 7.13, 7.37], [3.52, 6.11, 9.16], [5.29, 7.13, 10.94], [3.52, 8.15, 11.46], [5.29, 7.13, 13.09], [3.53, 8.15, 13.61], [3.53, 6.11, 15.41], [3.53, 8.15, 17.2], [5.29, 7.13, 17.72], [3.53, 8.15, 19.35], [5.29, 7.13, 19.87], [3.53, 6.11, 21.66], [5.29, 7.13, 23.48], [3.52, 8.15, 24.03], [1.76, 11.2, 6.8], [3.52, 10.18, 7.37], [1.76, 9.16, 9.16], [3.52, 10.18, 10.94], [1.76, 11.2, 11.46], [3.53, 10.18, 13.09], [1.76, 11.2, 13.61], [1.76, 9.16, 15.41], [1.76, 11.2, 17.2], [3.53, 10.18, 17.72], [1.76, 11.2, 19.35], [3.53, 10.18, 19.87], [1.76, 9.17, 21.67], [3.52, 10.19, 23.44], [1.76, 11.2, 24.03], [5.29, 11.2, 6.8], [7.05, 10.18, 7.37], [5.29, 9.16, 9.16], [7.05, 10.18, 10.94], [5.29, 11.2, 11.46], [7.05, 10.18, 13.09], [5.29, 11.2, 13.61], [5.29, 9.16, 15.41], [5.29, 11.2, 17.2], [7.05, 10.18, 17.72], [5.29, 11.2, 19.35], [7.05, 10.18, 19.87], [5.29, 9.16, 21.67], [7.05, 10.19, 23.46], [5.27, 11.23, 23.98], [5.44, 0.2, 50.65], [0.16, 0.19, 48.64], [4.39, 2.24, 49.08], [2.73, 4.26, 47.43], [6.29, 2.23, 46.9], [0.51, 0.19, 45.35], [3.83, 2.23, 45.47], [1.58, 2.23, 43.66], [5.11, 0.19, 43.66], [0.41, 0.19, 42.01], [3.93, 2.23, 42.01], [2.76, 4.26, 40.35], [6.28, 2.23, 40.35], [0.41, 0.19, 38.7], [3.93, 2.23, 38.7], [1.58, 2.23, 37.04], [5.11, 0.19, 37.04], [0.41, 0.19, 35.39], [3.93, 2.23, 35.39], [2.76, 4.26, 33.73], [6.28, 2.23, 33.73], [0.51, 0.18, 31.99], [3.85, 2.23, 32.14], [1.54, 2.24, 30.09], [5.09, 0.2, 30.62], [7.0, 0.28, 28.51], [4.07, 2.23, 29.0], [5.77, 2.22, 26.98], [5.44, 4.27, 50.65], [0.16, 4.26, 48.64], [4.39, 6.31, 49.08], [2.73, 8.34, 47.43], [6.29, 6.3, 46.9], [0.51, 4.26, 45.35], [3.83, 6.31, 45.47], [1.58, 6.3, 43.66], [5.11, 4.26, 43.66], [0.41, 4.26, 42.01], [3.93, 6.3, 42.01], [2.76, 8.34, 40.35], [6.28, 6.3, 40.35], [0.41, 4.26, 38.7], [3.93, 6.3, 38.7], [1.58, 6.3, 37.04], [5.11, 4.26, 37.04], [0.41, 4.26, 35.39], [3.93, 6.3, 35.39], [2.76, 8.34, 33.73], [6.28, 6.3, 33.73], [0.49, 4.27, 32.0], [3.84, 6.31, 32.13], [1.6, 6.29, 30.14], [5.08, 4.26, 30.61], [6.94, 4.22, 28.46], [4.13, 6.32, 28.98], [5.95, 6.35, 27.05], [5.44, 8.34, 50.65], [0.16, 8.34, 48.64], [4.39, 10.38, 49.08], [2.73, 0.19, 47.43], [6.29, 10.37, 46.9], [0.51, 8.34, 45.35], [3.83, 10.38, 45.47], [1.58, 10.37, 43.66], [5.11, 8.34, 43.66], [0.41, 8.34, 42.01], [3.93, 10.37, 42.01], [2.76, 0.19, 40.35], [6.28, 10.37, 40.35], [0.41, 8.34, 38.7], [3.93, 10.37, 38.7], [1.58, 10.37, 37.04], [5.11, 8.34, 37.04], [0.41, 8.34, 35.39], [3.93, 10.37, 35.39], [2.76, 0.19, 33.73], [6.28, 10.37, 33.73], [0.53, 8.35, 31.99], [3.84, 10.37, 32.12], [1.65, 10.38, 30.17], [5.11, 8.34, 30.63], [0.04, 8.3, 28.61], [4.18, 10.36, 28.97], [6.09, 10.35, 27.1]], "largest_force_eV_per_A": 0.064}, "notes_on_the_results": {"warnings": ["MnTe's bare levels, and so the dipole, are those of its partly filled plane, and may be far from a real surface's. So may the line-up, where the crystals hardly bond."]}, "run_times": ["structure search with the learned potential PET-MAD and D3 (204 atoms): 268 s on 16 vCPUs (AMD EPYC).", "r²SCAN+rVV10 potentials and edges of a bulk crystal in our DFT code, 2 runs (4 to 10 atoms): 6 to 7 s each on 16 vCPUs (AMD EPYC, Intel Xeon).", "HSE06 band edges of a bulk crystal in our DFT code, 2 runs (4 to 10 atoms): 10 to 14 s each on 16 vCPUs (AMD EPYC).", "r²SCAN+rVV10 relaxation of a slab in our DFT code, 3 runs (84 to 204 atoms): 24 to 1,124 s each on 16 vCPUs (AMD EPYC, Intel Xeon).", "r²SCAN+rVV10 single point of a slab in our DFT code (204 atoms): 432 s on 60 vCPUs (Intel Xeon).", "r²SCAN+rVV10 single point of a slab in our DFT code, 2 runs (84 to 120 atoms): 37 to 302 s each on 16 vCPUs (AMD EPYC, Intel Xeon)."]}